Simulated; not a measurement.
{"formula": "TiTa3Se6", "space_group": "P6_322", "property": "plasma frequency and Fermi velocity", "method": {"name": "r²SCAN", "program": "The DFT code and BoltzTraP2 26.3.1", "known_error": "In our tests on 28 metals, its plasma frequencies missed the measured ones by 13% in the median and were mostly too high, most of all in the magnets Fe and FeSn, at 1.7 and 2.6 times the measured."}, "notes": ["BoltzTraP2 interpolated the bands from 240 irreducible k-points. The sums over the Fermi surface are at 300 K, without spin–orbit coupling. The plasma frequency is Drude's, unscreened. All electrons are taken to have one mean free path λ, which isn't calculated. Correlations that make electrons heavier are left out.", "These are the figures of the magnetic order that is given, and can change much with that order.", "The remaining notes are on the crystal's structure and ground state.", "Without a U, r²SCAN can turn an insulating sulfide or selenide with moments into a metal, as r²SCAN did GaV₄S₈ in our tests, though most such metals had no gap in HSE06 either.", "r²SCAN can give a metal moments that are too large, or that the real one lacks, and can choose the wrong order."], "caution": "Some of these results are doubtful; see the notes after them.", "values": {"plasma_frequency_eV": 0.78, "rms_fermi_velocity_1e5_m_per_s": 1.77, "resistivity_times_mean_free_path_1e-16_ohm_m2": 184, "lowest_plasma_frequency_eV": 0.73, "highest_plasma_frequency_eV": 0.81, "resistivity_times_mean_free_path_along_best_axis_1e-16_ohm_m2": 180, "resistivity_times_mean_free_path_along_worst_axis_1e-16_ohm_m2": 192, "spin_polarisation_of_current_percent": 24}, "structure": {"cell": {"a": 6.005, "c": 13.156}, "sites": [["Ti", "2c", "1/3", "2/3", 0.25], ["Ta", "2a", 0, 0, 0], ["Ta", "4f", "1/3", "2/3", 0.0001], ["Se", "12i", 0.0034, 0.333, 0.8733]], "relaxed_in": "r²SCAN", "starting_structure": "a guess, made by putting other elements into another crystal's structure, and relaxing or resizing it with learned potentials"}, "ground_state": {"method": "r²SCAN", "program": "dft", "energy_above_hull_meV_per_atom": 0, "magnetic_order": "ferromagnetic", "kind_of_order_is_decided_in_this_method": false}, "notes_on_the_results": {"notes": ["The plasma frequency is 0.81 eV in the ab plane and 0.73 along c, with a root mean square of 0.78.", "The resistivity times λ is 180 × 10⁻¹⁶ Ω m² in the ab plane and 192 along c, with a harmonic mean of 184.", "The mean plasma frequency is 0.62 eV for the majority spin and 0.48 eV for the minority spin, which add in squares. In these sums the two spins have 0.14 and 0.01 states per eV and atom, with root-mean-square velocities of 1.46 and 3.70 × 10⁵ m/s. With one relaxation time, the current's spin polarisation is 24%, in favour of the majority spin.", "In this method it has few carriers, whose number rests on a slight overlap of the bands, so these figures are only rough.", "The remaining notes are on the crystal's structure and ground state.", "The magnetic order is undecided, since the lowest states are too close to rank with confidence."]}, "run_times": {"this_property": ["r²SCAN single point with band energies, 5 runs (20 atoms, 240 k-points, spin-polarised): from 2.4 min (bands at 42 k-points) to 7.1 min (bands at 320 k-points) on 16 vCPUs (Intel Xeon), summing to 25 min.", "BoltzTraP2, band interpolation and Boltzmann transport, 3 runs (20 atoms): from 2 s (14 bands, 42 irreducible k-points) to 3 s (15 bands, 240 irreducible k-points) on 4 vCPUs (Intel Xeon), summing to 8 s.", "Together these used 6.7 vCPU-hours."]}}